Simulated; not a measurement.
{"material": "P4₂/mnm RuO₂(100) on R-3c GaBO₃(10-11)", "family": "metals on semiconductors and insulators", "design": {"substrate": "GaBO3", "film": "RuO2", "fit": 1}, "method": "One abrupt interface between two stoichiometric slabs in vacuum, at 0 K, with the film strained to the substrate. Indices are on the axes of each space group's standard setting. Each crystal was relaxed beforehand in r²SCAN+rVV10 in VASP. The learned potential PET-MAD ranked its faces and endings, and with D3 chose the arrangement, and but for magnetic metals and some other magnets set the film's thinning and inner displacements and each slab's far face, which DFT holds as they are. r²SCAN+rVV10 in our DFT code (PAW, 480 eV, dipole correction) relaxed up to 6 Å on each side of the interface, and the same atoms of each slab alone, for up to three pairs of endings. The values are those of the pair with the highest work of separation less the cost of its two cuts, which is the potential's less what the bare slabs gain in DFT. Band edges are those of the unstrained bulk crystals in HSE06, plus any spin–orbit shift from r²SCAN in VASP, lined up by the atoms' potentials in each slab's middle, and followed to the interface along any field there.", "check_against_measurements": {"summary": "The barriers were compared with published measurements on 249 pairs, whatever face was measured and with a pair's two barriers related by its measured gap, and were 0.45 eV off for electrons and 0.53 for holes (root mean square), with the largest misses on wide gaps. Their differences between two substrates under one metal beat predicting none, though for electrons only narrowly without the gaps of over 5 eV, but those between two metals on one substrate didn't: they were 0.44 eV off against 0.38, though 70% of those measured at 0.2 eV or more had the right sign. The works were compared with those of 62 pairs, mostly from liquid drops on ceramics or glass and then raised by 28% (the median by which the solid metals' calculated surface energies exceed their liquids' measured surface tensions), and were 0.76 J/m² too high on average, most of all on nitrides, SiC and diamond, and their differences were worse than predicting none (1.04 against 0.54 J/m²). The dipole is unchecked. Where two metals' barriers were calculated to differ by 0.65 eV or more, the measured difference was typically a third of that, so a ranking of metals is the calculation's, and may not hold in real contacts. The 25 electron barriers that were calculated at 0.6 eV or less, with 1.5 eV or more for holes, were 0.5 eV too low on average. About a fifth of the library was added after this comparison: most of its magnets, ordered alloys and semimetals, every crystal of over 24 atoms, and those with Pr, Nd or a noble gas. Eleven electron barriers with those metals, seven of them Cr's, were then 0.77 eV off, or 0.43 without Cr on BN, which was 2.2 eV too low. Three more were stopped unfinished.", "properties": {"electron barrier": {"bar": "missed, with an error in a change of substrate of 0.63 eV, against a bar of 0.40 and 1.31 for predicting no change", "least_change_taken_as_resolved": "0.65 eV"}, "hole barrier": {"bar": "missed, with an error in a change of substrate of 0.80 eV, against a bar of 0.40 and 1.71 for predicting no change", "least_change_taken_as_resolved": "0.8 eV"}}, "failed": {"a barrier's change between two metals on one substrate": "an error of 0.44 eV, against a bar of 0.40 and 0.38 for predicting no change", "work of separation": "an error in a change of 1.04 J/m², against a bar of 0.45 and 0.54 for predicting no change"}}, "known_limit": "Against measurements of liquid metals on crystals with a gap, this method's works of separation did worse than predicting no change. They are those of ideal, clean faces, and can be many times the measured ones, above all on diamond, SiC and nitrides. Our DFT code often warns that a k-mesh, which is shifted off Γ, lacks the crystal's symmetry. For 107 bulk crystals with that warning, the HSE06 gaps were within 0.1 eV of VASP's. Its effect on the slabs is untested.", "warnings": ["Nothing tests how far the two crystals would react in time, or whether this interface could be grown. Other faces, endings or oxygen contents can give very different values."], "caution": "Some of these results are doubtful; see the notes after them.", "substrate": {"formula": "GaBO3", "space_group": "R-3c", "lattice_lengths_A": [4.572, 4.572, 14.143], "face": "(10-11)", "cells_in_the_ending": 2, "outer_planes_before_relaxing": "GaO₂, B₂O₂ at 1.1 Å, Ga₂O₂ at 2.0 Å, O₂ at 2.3 Å", "on_the_relaxed_bare_face": "each element's outermost atom lies at a depth of 0.0 Å for O, 0.5 Å for Ga and 1.0 Å for B", "hse06_gap_eV": 6.31, "r2scan_rvv10_gap_without_spin_orbit_coupling_eV": 5.06, "spin_orbit_coupling_included": true, "bare_ionisation_energy_eV": 8.98, "bare_electron_affinity_eV": 2.67}, "film": {"formula": "RuO2", "space_group": "P4_2/mnm", "lattice_lengths_A": [4.469, 4.469, 3.11], "face": "(100)", "cells_in_the_ending": 1, "outer_planes_before_relaxing": "O, Ru at 0.9 Å, O at 1.7 Å, O at 2.2 Å", "on_the_relaxed_bare_face": "each element's outermost atom lies at a depth of 0.0 Å for O and 0.9 Å for Ru", "note": "The lattice lengths are the unstrained crystal's, and the bare levels the strained film's.", "bare_work_function_eV": 5.77}, "fit": "3 cells of RuO₂(100) on 2 of GaBO₃(10-11), with [010] along [1-210], in 44.8 Å² and 144 atoms; the film is strained by +4.9% and +2.3% in the plane and −4.9% along its normal", "values": {"electron_barrier_eV": 3.26, "hole_barrier_eV": 3.05, "work_of_separation_J_per_m2": 1.08, "shortest_distance_across_A": 1.79, "interface_dipole_eV": -0.16}, "standard_errors": {}, "definitions": {"electron_barrier_eV": "The substrate's conduction edge less the Fermi level.", "hole_barrier_eV": "The Fermi level less the substrate's valence edge.", "work_of_separation_J_per_m2": "The energy to part the interface into two relaxed slabs, with the film still strained.", "shortest_distance_across_A": "The shortest distance between an atom of the substrate and one of the film.", "interface_dipole_eV": "How far joining raises the film's levels against the substrate's, from where a common vacuum level puts them."}, "search": ["the learned potential PET-MAD, with D3's dispersion, relaxed 32 placings, and has a work of separation of 0.95 J/m² for this one", "GaBO₃(10-11) is made neutral by a partly filled outer plane, and ends, before relaxing and in 2 cells of its face, in GaO₂, B₂O₂ at 1.1 Å, Ga₂O₂ at 2.0 Å, O₂ at 2.3 Å", "RuO₂ ends, before relaxing and in one cell of its face, in O, Ru at 0.9 Å, O at 1.7 Å, O at 2.2 Å"], "other_endings": [], "bonding": "shortest distance across 1.79 Å (O–Ga, the film's atom first); contacts within 1.17 times their covalent radii and 0.7 Å of both atoms' shortest: O–Ga 2.2 per nm² at 1.79 Å, Ru–O 4.5 per nm² at 2.23–2.33 Å", "structure": {"cell_A": [[4.572, 0.0, 0.0], [0.0, 9.791, 0.0], [0.0, 0.0, 44.8]], "symbols": "O O Ga B O B O O O Ga Ga O O B O B O O O Ga Ga O O B O B O O O Ga Ga O O B O B O O O Ga Ga O O B O B O O O Ga Ga O O B O B O O O Ga Ga O O B O B O O O Ga Ga O O B O B O O O Ga Ga O O B O B O Ga O O O Ru O O Ru O O Ru O O Ru O O Ru O O Ru O O Ru O O Ru O O Ru O O Ru O O Ru O O Ru O O Ru O O Ru O O Ru O O Ru O O Ru O O Ru O", "substrate_atoms": 90, "positions_from_the_learned_potential_A": [[2.99, 3.42, 6.93], [0.84, 0.98, 7.36], [4.53, 2.6, 7.45], [2.36, 4.02, 7.98], [0.97, 4.11, 7.96], [0.04, 0.03, 8.06], [3.33, 9.54, 7.8], [3.75, 1.95, 9.06], [1.5, 6.59, 8.83], [0.04, 5.53, 9.18], [2.28, 0.59, 9.06], [3.03, 4.42, 9.13], [0.72, 9.32, 9.18], [4.55, 2.18, 10.13], [1.34, 2.19, 10.01], [2.2, 7.0, 9.9], [3.59, 7.07, 9.88], [0.69, 4.74, 10.8], [2.99, 9.69, 10.77], [2.29, 3.62, 10.98], [4.56, 8.49, 10.88], [3.89, 2.5, 11.27], [1.57, 7.35, 11.12], [0.0, 5.1, 11.94], [3.2, 5.13, 11.88], [2.29, 0.21, 11.92], [0.91, 0.22, 11.89], [1.6, 2.86, 12.68], [3.88, 7.76, 12.68], [2.29, 6.59, 12.88], [4.57, 1.69, 12.88], [0.69, 5.42, 13.08], [2.97, 0.52, 13.08], [2.29, 3.18, 13.83], [3.66, 3.18, 13.83], [4.57, 8.08, 13.83], [1.38, 8.08, 13.83], [2.97, 5.84, 14.59], [0.69, 0.95, 14.59], [4.57, 4.68, 14.79], [2.29, 9.57, 14.79], [1.6, 3.51, 14.98], [3.88, 8.4, 14.98], [2.29, 6.17, 15.74], [0.91, 6.17, 15.74], [4.57, 1.27, 15.74], [3.19, 1.27, 15.74], [3.88, 3.93, 16.5], [1.6, 8.83, 16.5], [4.57, 7.66, 16.69], [2.29, 2.76, 16.69], [2.97, 6.49, 16.89], [0.69, 1.59, 16.89], [4.57, 4.25, 17.65], [1.38, 4.25, 17.65], [2.29, 9.15, 17.65], [3.66, 9.15, 17.65], [0.69, 6.91, 18.4], [2.97, 2.02, 18.4], [2.29, 5.74, 18.6], [4.57, 0.85, 18.6], [3.88, 4.57, 18.8], [1.6, 9.47, 18.8], [0.01, 7.23, 19.56], [3.21, 7.22, 19.58], [2.28, 2.35, 19.52], [0.9, 2.32, 19.57], [1.6, 4.97, 20.27], [3.86, 0.1, 20.35], [2.28, 8.75, 20.54], [0.0, 3.83, 20.49], [0.73, 7.53, 20.71], [2.96, 2.71, 20.66], [2.29, 5.26, 21.42], [3.66, 5.28, 21.5], [4.48, 0.43, 21.56], [1.3, 0.36, 21.59], [3.04, 7.96, 22.23], [0.67, 3.0, 22.27], [0.06, 6.88, 22.42], [2.29, 1.87, 22.24], [1.51, 5.48, 22.54], [3.78, 0.83, 22.64], [2.45, 7.56, 23.41], [1.16, 7.73, 23.71], [4.49, 3.28, 23.38], [3.11, 3.3, 23.33], [2.11, 4.7, 24.12], [3.35, 6.62, 24.06], [0.52, 3.69, 24.55], [0.94, 3.49, 37.87], [1.48, 5.12, 36.98], [2.45, 3.49, 36.14], [0.11, 5.12, 35.7], [3.86, 3.49, 34.84], [3.02, 5.12, 33.99], [0.74, 3.49, 33.56], [1.57, 5.12, 32.71], [2.39, 3.5, 31.84], [0.11, 5.13, 31.44], [3.85, 3.51, 30.58], [3.0, 5.13, 29.72], [0.72, 3.53, 29.28], [1.57, 5.13, 28.39], [2.48, 3.45, 27.68], [0.16, 5.16, 27.04], [3.84, 3.46, 26.36], [2.76, 5.04, 25.76], [0.94, 6.75, 37.87], [1.48, 8.38, 36.98], [2.45, 6.75, 36.14], [0.11, 8.39, 35.7], [3.86, 6.76, 34.84], [3.02, 8.39, 33.99], [0.74, 6.75, 33.56], [1.57, 8.38, 32.71], [2.39, 6.76, 31.84], [0.11, 8.39, 31.44], [3.85, 6.76, 30.57], [3.0, 8.39, 29.74], [0.72, 6.75, 29.26], [1.57, 8.37, 28.44], [2.46, 6.8, 27.59], [0.17, 8.37, 27.07], [3.69, 6.86, 26.15], [3.07, 8.59, 25.48], [0.94, 0.22, 37.87], [1.48, 1.85, 36.98], [2.45, 0.23, 36.14], [0.11, 1.86, 35.7], [3.86, 0.23, 34.84], [3.02, 1.86, 33.99], [0.74, 0.23, 33.56], [1.57, 1.86, 32.71], [2.39, 0.24, 31.84], [0.11, 1.86, 31.44], [3.85, 0.23, 30.59], [3.02, 1.87, 29.78], [0.71, 0.22, 29.3], [1.59, 1.88, 28.5], [2.43, 0.24, 27.69], [0.22, 1.86, 27.16], [3.75, 0.26, 26.39], [3.15, 1.82, 25.57]], "relaxed_positions_A": [[2.99, 3.42, 6.93], [0.84, 0.98, 7.36], [4.53, 2.6, 7.45], [2.36, 4.02, 7.98], [0.97, 4.11, 7.96], [0.04, 0.03, 8.06], [3.33, 9.54, 7.8], [3.75, 1.95, 9.06], [1.5, 6.59, 8.83], [0.04, 5.53, 9.18], [2.28, 0.59, 9.06], [3.03, 4.42, 9.13], [0.72, 9.32, 9.18], [4.55, 2.18, 10.13], [1.34, 2.19, 10.01], [2.2, 7.0, 9.9], [3.59, 7.07, 9.88], [0.69, 4.74, 10.8], [2.99, 9.69, 10.77], [2.29, 3.62, 10.98], [4.56, 8.49, 10.88], [3.89, 2.5, 11.27], [1.57, 7.35, 11.12], [0.0, 5.1, 11.94], [3.2, 5.13, 11.88], [2.29, 0.21, 11.92], [0.91, 0.22, 11.89], [1.6, 2.86, 12.68], [3.88, 7.76, 12.68], [2.29, 6.59, 12.88], [4.57, 1.69, 12.88], [0.69, 5.42, 13.08], [2.97, 0.52, 13.08], [2.29, 3.18, 13.83], [3.66, 3.18, 13.83], [4.57, 8.08, 13.83], [1.38, 8.08, 13.83], [2.97, 5.84, 14.59], [0.69, 0.95, 14.59], [4.57, 4.68, 14.79], [2.29, 9.57, 14.79], [1.6, 3.51, 14.98], [3.88, 8.4, 14.98], [2.29, 6.17, 15.74], [0.91, 6.17, 15.74], [4.57, 1.27, 15.74], [3.19, 1.27, 15.74], [3.88, 3.93, 16.5], [1.6, 8.83, 16.5], [4.57, 7.66, 16.69], [2.29, 2.76, 16.69], [2.97, 6.49, 16.89], [0.69, 1.59, 16.89], [4.57, 4.25, 17.65], [1.38, 4.25, 17.65], [2.29, 9.15, 17.65], [3.66, 9.15, 17.65], [0.69, 6.91, 18.4], [2.97, 2.02, 18.4], [2.29, 5.74, 18.6], [4.57, 0.85, 18.6], [3.88, 4.57, 18.8], [1.6, 9.47, 18.8], [0.01, 7.23, 19.56], [3.2, 7.22, 19.58], [2.28, 2.35, 19.52], [0.9, 2.32, 19.56], [1.6, 4.97, 20.26], [3.86, 0.12, 20.34], [2.29, 8.75, 20.56], [0.0, 3.83, 20.5], [0.73, 7.54, 20.71], [2.97, 2.7, 20.66], [2.28, 5.25, 21.4], [3.65, 5.28, 21.47], [4.48, 0.44, 21.55], [1.3, 0.37, 21.58], [3.06, 7.99, 22.2], [0.67, 3.0, 22.27], [0.07, 6.87, 22.44], [2.3, 1.89, 22.25], [1.5, 5.48, 22.52], [3.79, 0.84, 22.64], [2.48, 7.54, 23.38], [1.2, 7.72, 23.71], [4.5, 3.3, 23.4], [3.12, 3.31, 23.34], [2.15, 4.75, 24.12], [3.39, 6.57, 23.96], [0.55, 3.72, 24.55], [0.99, 3.48, 37.86], [1.53, 5.11, 36.97], [2.5, 3.49, 36.13], [0.16, 5.12, 35.69], [3.91, 3.49, 34.83], [3.07, 5.12, 33.98], [0.79, 3.49, 33.55], [1.62, 5.12, 32.7], [2.44, 3.5, 31.83], [0.16, 5.13, 31.43], [3.9, 3.5, 30.58], [3.05, 5.13, 29.72], [0.76, 3.51, 29.28], [1.62, 5.13, 28.42], [2.52, 3.46, 27.69], [0.2, 5.18, 27.06], [3.88, 3.46, 26.39], [2.78, 5.04, 25.77], [0.99, 6.75, 37.86], [1.53, 8.38, 36.97], [2.5, 6.75, 36.13], [0.16, 8.38, 35.69], [3.91, 6.75, 34.83], [3.07, 8.39, 33.98], [0.79, 6.75, 33.55], [1.62, 8.38, 32.7], [2.44, 6.76, 31.83], [0.16, 8.39, 31.43], [3.89, 6.76, 30.57], [3.05, 8.39, 29.74], [0.76, 6.76, 29.26], [1.63, 8.38, 28.44], [2.51, 6.78, 27.64], [0.25, 8.38, 27.05], [3.78, 6.84, 26.24], [3.14, 8.55, 25.5], [0.99, 0.22, 37.86], [1.53, 1.85, 36.97], [2.5, 0.22, 36.13], [0.16, 1.86, 35.69], [3.91, 0.23, 34.83], [3.07, 1.86, 33.98], [0.79, 0.22, 33.55], [1.62, 1.85, 32.7], [2.44, 0.23, 31.83], [0.16, 1.86, 31.43], [3.9, 0.23, 30.59], [3.07, 1.86, 29.76], [0.75, 0.22, 29.28], [1.64, 1.87, 28.48], [2.47, 0.25, 27.66], [0.29, 1.85, 27.12], [3.81, 0.26, 26.34], [3.19, 1.83, 25.53]], "largest_force_eV_per_A": 0.16}, "notes_on_the_results": {"warnings": ["GaBO₃'s bare levels, and so the dipole, are those of its partly filled plane, and may be far from a real surface's. So may the line-up, where the crystals hardly bond.", "The joined cell has rearranged, moving an atom of O in GaBO₃ by 2.2 Å, and another search could end elsewhere.", "Alone, the slab of GaBO₃ has rearranged, moving an atom of O by 2.2 Å, much as in the joined cell. Its bare levels are that slab's, and the work is measured against it."]}, "run_times": ["structure search with the learned potential PET-MAD and D3 (144 atoms): 557 s on 16 vCPUs (AMD EPYC).", "r²SCAN+rVV10 potentials and edges of a bulk crystal in our DFT code (10 atoms): 4 s on 16 vCPUs (AMD EPYC).", "HSE06 band edges of a bulk crystal in our DFT code (10 atoms): 15 s on 16 vCPUs (Intel Xeon).", "r²SCAN+rVV10 relaxation of a slab in our DFT code, 3 runs (54 to 144 atoms): 63 to 1,600 s each on 16 vCPUs (Intel Xeon).", "r²SCAN+rVV10 single point of a slab in our DFT code, 3 runs (54 to 144 atoms): 69 to 522 s each on 16 vCPUs (Intel Xeon)."]}